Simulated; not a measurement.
{"formula": "RbRe2O2F9", "space_group": "P2/c", "property": "orbital make-up of the electronic states", "method": {"name": "r²SCAN+rVV10, with Löwdin's projections of the states", "program": "our DFT code", "known_error": "In our tests on 61 crystals, our DFT code and VASP agreed within 0.05 eV on a centre and 1 point on a share nine times in ten, but another choice of orbitals often changes a share by 10 to 60% of itself, and typically moves a centre by 0.1 eV, or by 0.3 for an early metal's d and 0.7 for a metal's p."}, "notes": ["Our DFT code projects the states on free atoms' orbitals, made orthogonal by Löwdin's method, and our own script averages over energy, so counts and shares are approximate.", "A shell's centre is the mean energy of the middle 80% of its filled states, over all its element's atoms, and its marks are the means around their 10% and 90% points. Its count includes its share of the bonds, so a formally empty shell has one too.", "What a shell has below the lowest energy that is counted, as in the 2s bands of N, O and F, is left out, so its count can be short.", "Energies are from the valence-band top, and states are counted down to −12 eV, or −17 for Rb 4p. A shell may have gaps between its marks, so its centre is a mean and needn't be a level. Weight in a distant band can pull a mark far out, and the centre too.", "The shares of the highest filled and the lowest empty state are means over any states that are degenerate with them. Those within 0.3 eV can differ, since a flatter band nearby can outweigh that state.", "The rest of the states lies in shells that aren't named, such as most elements' outer s, or in no orbital, as between the atoms. Most metals' empty p shells aren't projected on, so their neighbours' counts and shares take in part of that weight.", "These states are calculated without spin–orbit coupling, which would split Rb 4p and Re 5d.", "The remaining notes are on the crystal's structure and ground state.", "Without a U, the gap in r²SCAN+rVV10 of a compound with moments on an open d shell can be several times too narrow.", "With spin–orbit coupling a gap in r²SCAN+rVV10 is usually too narrow, so it needn't be nearer the real one than the gap without.", "The magnetic orders were compared without spin–orbit coupling, which is strong on Re, and can change which is lowest.", "r²SCAN+rVV10 can choose the wrong magnetic order, or give one to a crystal that really has none."], "caution": "The crystal's structure or ground state is in some doubt; see the notes after the results.", "values": {"filled_shells": {"Rb 4p": {"electrons_per_atom": 6.0, "centre_eV": -9.09, "lower_mark_eV": -9.2, "upper_mark_eV": -8.0}, "Re 5d": {"electrons_per_atom": 3.8, "centre_eV": -6.28, "lower_mark_eV": -7.7, "upper_mark_eV": -0.5}, "O 2p": {"electrons_per_atom": 4.4, "centre_eV": -5.01, "lower_mark_eV": -7.2, "upper_mark_eV": -3.6}, "F 2p": {"electrons_per_atom": 5.5, "centre_eV": -5.0, "lower_mark_eV": -7.3, "upper_mark_eV": -3.6}}, "shares_within_0.3_eV_of_the_valence_band_top_percent": {"Re 5d": 61, "F 2p": 37, "the rest": 2}, "shares_within_0.3_eV_of_the_conduction_band_bottom_percent": {"Re 5d": 61, "F 2p": 18, "O 2p": 18, "the rest": 3}, "shares_of_the_highest_filled_state_percent": {"Re 5d": 61, "F 2p": 37, "the rest": 2}, "shares_of_the_lowest_empty_state_percent": {"Re 5d": 57, "O 2p": 26, "F 2p": 14, "the rest": 3}, "other_spins_edge_below_the_valence_band_top_eV": 0.02, "other_spins_edge_above_the_conduction_band_bottom_eV": 0.02, "top_and_bottom_have_opposite_spins": false}, "structure": {"cell": {"a": 5.69, "b": 5.08, "c": 14.505, "beta": 106.96}, "sites": [["Rb", "2e", 0, 0.1691, 0.25], ["Re", "4g", 0.3558, 0.2553, 0.6058], ["O", "4g", 0.2414, 0.3802, 0.4965], ["F", "2f", 0.5, 0.8975, 0.25], ["F", "4g", 0.1147, 0.3634, 0.6633], ["F", "4g", 0.2009, 0.0754, 0.0908], ["F", "4g", 0.3597, 0.0875, 0.9051], ["F", "4g", 0.4427, 0.4634, 0.3353]], "relaxed_in": "r²SCAN+rVV10", "starting_structure": "a guess, made by putting other elements into another crystal's structure, and relaxing or resizing it with learned potentials"}, "ground_state": {"method": "r²SCAN+rVV10", "program": "our DFT code", "energy_above_hull_meV_per_atom": 0, "magnetic_order": "ferrimagnetic", "kind_of_order_is_decided_in_this_method": false}, "notes_on_the_results": {"notes": ["The highest energy at which Rb 4p holds most of the states is −9.00 eV, and the next band begins 1.00 eV above that.", "The remaining notes are on the crystal's structure and ground state.", "The magnetic order is undecided, since the lowest states are too close to rank with confidence.", "The gap depends on the order: in r²SCAN+rVV10 and on the same k-points, another state, with opposed spins and no net moment, has a gap that is 0.05 eV wider."]}, "run_times": {"this_property": ["Our DFT code, r²SCAN+rVV10 single point with density of states (28 atoms, 75 k-points, 440-point k-mesh for the density of states, spin-polarised): 11 min on 16 vCPUs (Intel Xeon)."]}}